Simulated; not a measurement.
{"formula": "Sc4Al3Si", "space_group": "Pmm2", "property": "Bader charges", "method": {"name": "r²SCAN, with Bader's analysis of the density", "program": "our DFT code", "known_error": "In our tests on over 100 crystals, our DFT code's and VASP's mean charges of an element differed by 0.01 e in the median, and by about 0.3 e at most, in perchlorates, where our DFT code's match a calculation with all the electrons."}, "notes": ["Sites are numbered by element in the order of the structure's list, and are given only where an element's atoms differ by 0.05 e or more.", "A Bader charge is not an oxidation state: in a salt it's usually smaller, and in an alloy it also counts how the atoms share the space.", "Our own script averages the atoms' charges, and gives any maximum of the density on a bond between two like atoms of a non-metal or metalloid to those atoms.", "Electrons between the atoms, as in an electride, count as an atom's unless the density has a maximum there."], "structure": {"cell": {"a": 3.869, "b": 4.087, "c": 10.331}, "sites": [["Sc", "1a", 0, 0, 0], ["Sc", "1b", 0, 0.5, 0.4961], ["Sc", "1c", 0.5, 0, 0.2704], ["Sc", "1d", 0.5, 0.5, 0.7823], ["Al", "1a", 0, 0, 0.7198], ["Al", "1b", 0, 0.5, 0.2117], ["Al", "1c", 0.5, 0, 0.5563], ["Si", "1d", 0.5, 0.5, 0.0573]], "relaxed_in": "r²SCAN", "starting_structure": "a guess, made by putting other elements into a known structure and scaling its cell"}, "values": {"mean_charges_e": {"Sc": 1.44, "Al": -1.08, "Si": -2.5}, "charges_of_unlike_sites_e": {"Sc1": 1.49, "Sc2": 1.42, "Sc3": 1.41, "Sc4": 1.43, "Al1": -1.44, "Al2": -0.4, "Al3": -1.42}, "mean_basin_volumes_Å3": {"Sc": 13.1, "Al": 26.4, "Si": 31.9}}, "ground_state": {"method": "r²SCAN", "program": "our DFT code", "energy_above_hull_meV_per_atom": 96, "magnetic_order": "none"}, "run_times": {"this_property": ["Our DFT code, r²SCAN single point with Bader charges (8 atoms, 528 k-points): 30 s on 4 vCPUs (AMD EPYC)."]}}